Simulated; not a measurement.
{"formula": "FrRb3Au4", "space_group": "R-3m", "property": "orbital make-up of the electronic states", "method": {"name": "r²SCAN, with Löwdin's projections of the states", "program": "our DFT code", "known_error": "In our tests on 61 crystals, our DFT code and VASP agreed within 0.05 eV on a centre and 1 point on a share nine times in ten, but another choice of orbitals often changes a share by 10 to 60% of itself, and typically moves a centre by 0.1 eV, or by 0.3 for an early metal's d and 0.7 for a metal's p."}, "notes": ["Our DFT code projects the states on free atoms' orbitals, made orthogonal by Löwdin's method, and our own script averages over energy, so counts and shares are approximate.", "A shell's centre is the mean energy of the middle 80% of its filled states, over all its element's atoms, and its marks are the means around their 10% and 90% points. Its count includes its share of the bonds, so a formally empty shell has one too.", "Energies are from the valence-band top, and states are counted down to −12 eV, or −17 for Rb 4p. A shell may have gaps between its marks, so its centre is a mean and needn't be a level. Weight in a distant band can pull a mark far out, and the centre too.", "The shares of the highest filled and the lowest empty state are means over any states that are degenerate with them. Those within 0.3 eV can differ, since a flatter band nearby can outweigh that state.", "These states are calculated without spin–orbit coupling, which would split Au 5d and Rb 4p.", "The remaining notes are on the crystal's structure and ground state.", "Nearly all the compounds of Fr from which the hull is built are copies of like elements' compounds, so a missing competing phase is likelier than usual.", "In an intermetallic compound, boride, carbide or silicide of a transition metal, the gap in r²SCAN can be too wide as well as too narrow."], "caution": "Some of these results are doubtful; see the notes after them.", "values": {"filled_shells": {"Rb 4p": {"electrons_per_atom": 6.0, "centre_eV": -11.52, "lower_mark_eV": -11.6, "upper_mark_eV": -11.3}, "Au 5d": {"electrons_per_atom": 9.9, "centre_eV": -2.59, "lower_mark_eV": -2.8, "upper_mark_eV": -2.3}}, "shares_within_0.3_eV_of_the_valence_band_top_percent": {"the rest": 100}, "shares_within_0.3_eV_of_the_conduction_band_bottom_percent": {"Au 5d": 1, "the rest": 99}, "shares_of_the_highest_filled_state_percent": {"the rest": 100}, "shares_of_the_lowest_empty_state_percent": {"the rest": 100}}, "structure": {"cell": {"a": 5.882, "c": 28.943}, "sites": [["Fr", "3a", 0, 0, 0], ["Rb", "3b", 0, 0, 0.5], ["Rb", "6c", 0, 0, 0.2491], ["Au", "6c", 0, 0, 0.1277], ["Au", "6c", 0, 0, 0.3786]], "relaxed_in": "r²SCAN", "starting_structure": "a guess, made by putting other elements into another crystal's structure, with its cell estimated from like compounds, by learned potentials and a fit to DFT's volumes"}, "ground_state": {"method": "r²SCAN", "program": "our DFT code", "energy_above_hull_meV_per_atom": 28, "magnetic_order": "none"}, "notes_on_the_results": {"notes": ["The highest energy at which Rb 4p holds most of the states is −11.30 eV, and the next band begins 3.30 eV above that.", "The rest of the states lies in shells that aren't named, such as most elements' outer s, or in no orbital, as between the atoms. At the valence-band top and conduction-band bottom it is so large that the named shells are a poor description. Most metals' empty p shells aren't projected on, so their neighbours' counts and shares take in part of that weight."]}, "run_times": {"this_property": ["Our DFT code, r²SCAN single point with density of states (8 atoms, 6×6×6 k-mesh, 11×11×11 k-mesh for the density of states): 36 s on 16 vCPUs (Intel Xeon)."]}}